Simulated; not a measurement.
{"formula": "Sc4In3", "space_group": "R-3", "property": "Bader charges", "method": {"name": "r²SCAN, with Bader's analysis of the density", "program": "our DFT code", "known_error": "In our tests on over 100 crystals, our DFT code's and VASP's mean charges of an element differed by 0.01 e in the median, and by about 0.3 e at most, in perchlorates, where our DFT code's match a calculation with all the electrons."}, "notes": ["Sites are numbered by element in the order of the structure's list, and are given only where an element's atoms differ by 0.05 e or more.", "A Bader charge is not an oxidation state: in a salt it's usually smaller, and in an alloy it also counts how the atoms share the space.", "Our own script averages the atoms' charges, and gives any maximum of the density on a bond between two like atoms of a non-metal or metalloid to those atoms.", "Electrons between the atoms, as in an electride, count as an atom's unless the density has a maximum there.", "The remaining notes are on the crystal's structure and ground state.", "r²SCAN can give a metal moments that are too large, or that the real one lacks, and can choose the wrong order."], "structure": {"cell": {"a": 13.334, "c": 6.195}, "sites": [["Sc", "3a", 0, 0, 0], ["Sc", "3b", 0, 0, 0.5], ["Sc", "18f", 0.0516, 0.2479, 0.1796], ["In", "18f", 0.0485, 0.2275, 0.6951]], "relaxed_in": "r²SCAN", "starting_structure": "a guess, made by putting other elements into a known structure and scaling its cell"}, "values": {"mean_charges_e": {"Sc": 1.27, "In": -1.7}, "charges_of_unlike_sites_e": {"Sc1": 1.06, "Sc2": 1.26, "Sc3": 1.31}, "mean_basin_volumes_Å3": {"Sc": 14.0, "In": 34.3}}, "ground_state": {"method": "r²SCAN", "program": "our DFT code", "energy_above_hull_meV_per_atom": 34, "magnetic_order": "antiferromagnetic"}, "run_times": {"this_property": ["Our DFT code, r²SCAN single point with Bader charges (28 atoms, 160 k-points, spin-polarised): 1.7 min on 16 vCPUs (AMD EPYC)."]}}